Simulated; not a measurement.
{"reaction": "MoCp(CO)(NO) + HI → MoHCpI(CO)(NO)", "what": "Oxidative addition in the gas: the metal inserts into the I–H bond of HI.", "abbreviations": {"Cp": "cyclopentadienyl, C5H5"}, "about": "One reaction of two uncharged molecules in the gas. The first is a precursor for atomic layer or chemical vapour deposition, a fragment of one or the product of its earlier exchanges, and the other a co-reactant, etchant, by-product or radical that it may meet. Such reactions run where doses overlap, and are only analogues of those on a surface. The reaction was listed by rule, so the same pair may react faster in another way, and its molecules may never have been made. Each is taken as a monomer, though some, such as BH3 and many of Al's, dimerise. Formulas show which atoms are joined, and no multiple bonds.", "method": {"program": "PySCF 2.15.1, in Gaussian basis sets with density fitting. Elements beyond Kr have scalar-relativistic core potentials, and lighter ones no relativity.", "search": "The learned potential OrbMol-v2 searched each molecule's shapes, conformers and spins. It sought the path from random guesses with the bonds half made, and by drawing the free molecules together, and followed each saddle down on both sides. Isomers of one complex are taken to interconvert freely.", "structures": "The lowest few forms of each molecule and the lowest path's saddles were relaxed in ωB97X-D3(BJ), in def2-TZVP with def2-SVP on C and H. So were that path's intermediates, and the reactants' complex and the deepest one where the potential binds them by over 34 kJ/mol, in one whole spin. That functional also gave the harmonic vibrations (by finite differences), the dipoles, the Mayer bond orders and the Hirshfeld charges, whose free atoms are spherical, spin-restricted Hartree–Fock ones. A structure that is marked as repeated is ωB97X-V's instead, as are its vibrations.", "energies": "Single points on those structures in def2-TZVPD, with no counterpoise correction. ωB97M-V is the main method, and each molecule has the spin that is lowest in it. Open shells are unrestricted, and so is a singlet saddle, pair's complex or molecule with a partly filled d shell, where ωB97X-D3(BJ) finds that lower. Those states were tested for stability only in that functional, from which the others start. The d⁰ molecules of Cr, Ru and Os were tested too, unless a doubt says otherwise, but are taken as open shells only where all four functionals prefer that by 8 kJ/mol or more, since exact exchange favours it. Other singlet molecules are restricted and untested. r²SCAN has no exact exchange, and usually puts barriers too low. Spin–orbit coupling is left out, but for the levels of free O, OH and halogen atoms, which are from separate first-order PBE0 runs in our DFT code.", "thermal_terms": "Ideal gases at 1 bar, of rigid rotors with unscaled harmonic vibrations, each in one conformer. The entropy of modes under about 100 cm⁻¹ is damped by Grimme's formula. All the methods share these terms.", "rates": "Transition-state theory from the free reactants over each saddle, with Eckart's tunnelling. That is in series with their meeting, as hard spheres 5 Å across, and with the products' parting, by detailed balance with such a meeting (or for a single product, with its falling apart at kT/h). They're forward rates, in the limit of high pressure, with any complex in a steady state. An error of 10 kJ/mol changes one eightfold at 300 °C. The shared entropies' error can be tenfold too, and isn't in the spread."}, "known_errors": ["Against measurements on small molecules, ωB97M-V missed three of our five marks. Its reaction enthalpies are off by 7 kJ/mol on average (8%) in 27 cases with no transition metal, which passed, and by 20 (24%) in 14 with one, which missed. Its 16 rates of abstraction are off threefold on average, which passed. Its 12 other rates are off twentyfold, and their changes between like cases by 106%, which missed. The worst are its only two of transition metals: Ti(NMe2)4 with NH3 is ten million times too slow, for no known reason, and Fe(CO)4 with H2, which changes spin, 20,000 times too fast. Its 20 activation energies are off by 7 kJ/mol (42%), which missed. In that order CCSD(T), which lacks that Ti case, is off by 6%, 16%, elevenfold, eightfold and 21%. Four more cases have no calculated rate. Nearly all the rates are of silanes and germanes, and none is of Mo, W, Ru, Rh or Ir, nor of an exchange between centres, a silylation, an addition to an oxo or a transfer of O.", "In 47 random cases with a rate, most of them small, a separate search from other random starts gave one over ten times higher in 1 (2%), by 300,000 times, and over ten times lower in 2.", "DFT refines only the potential's lowest saddle for a stage, unless that fails. "], "molecules": {"MoCp(CO)(NO)": {"repeated": "So it was repeated in ωB97X-V, which gave any structure and vibrations here. ", "spin": "singlet", "other_spins_over_it_kJ_mol": {"triplet": {"ωB97M-V": 16.7, "PW6B95-D3(BJ)": 25.8, "PBE0-D3(BJ)": 17.0, "r²SCAN-D4": 19.1}}, "charges_e": ["Mo +0.43"], "dipole_D": 4.11, "symmetry_number": 1}, "HI": {"spin": "singlet", "reacting_bonds": ["I–H 1.61 Å, order 0.99"], "charges_e": ["I -0.06"], "dipole_D": 0.51, "symmetry_number": 1}, "MoHCpI(CO)(NO)": {"spin": "singlet", "reacting_bonds": ["Mo–I 2.75 Å, order 1.00", "Mo–H 1.68 Å, order 0.77"], "charges_e": ["Mo +0.39"], "dipole_D": 5.23, "symmetry_number": 1}}, "the_parted_bond_in_the_product": "I–H 4.15 Å, order 0.00", "reaction_enthalpy_at_298_K_kJ_mol": {"ωB97M-V": -190.9, "PW6B95-D3(BJ)": -189.5, "PBE0-D3(BJ)": -195.9, "r²SCAN-D4": -196.3, "range": "6.8 kJ/mol, 4% of their mean size", "signs": "agree"}, "of_which_zero_point_kJ_mol": 12.4, "reaction_entropy_at_298_K_J_mol_K": -154.2, "ωB97M-V_reaction_free_energy_at_1_bar_kJ_mol": {"100 °C": -133.0, "200 °C": -117.1, "300 °C": -101.2, "400 °C": -85.3}, "paths": [{"whole_spin": "singlet", "tries": 80, "path": "The lowest found. A lower one may exist.", "stages": [{"no_barrier": "On the potential the free reactants can fall together into the product with no barrier. ωB97X-D3(BJ) single points at 26 places on that approach, from +10 to -198 kJ/mol over those molecules in their lowest spins, show none over 4 kJ/mol, though one between two of them wouldn't show, and that functional and basis tend to bind more than ωB97M-V does."}], "lowest_complexes_found": [{"what": "the reactants' complex", "enthalpy_over_the_free_reactants_at_298_K_kJ_mol": {"ωB97M-V": -94.1, "PW6B95-D3(BJ)": -96.9, "PBE0-D3(BJ)": -103.2, "r²SCAN-D4": -98.9, "range": "9.1 kJ/mol, 9% of their mean size", "signs": "agree"}, "entropy_at_298_K_J_mol_K": -141.4, "parting": ["I–H 1.62 Å, order 0.93"], "forming": ["Mo–I 2.70 Å, order 0.63", "Mo–H 3.54 Å, order 0.02"], "charge_on_the_first_reactants_atoms_e": -0.19}]}], "rates": {"no_saddle": "The methods enter only by the reaction's free energy, so their agreement says nothing of the rate's error.", "°C": [100, 200, 300, 400], "log10_rate_constant_cm3_per_molecule_and_s": {"hard spheres": [-9.6, -9.6, -9.5, -9.5]}, "ωB97M-V_log10_chance_per_collision": [0.0, 0.0, 0.0, 0.0], "ωB97M-V_limited_at_300_°C_by": "the reactants' meeting, so this is only a ceiling, and the need to line up can make the real rate far lower"}, "doubts": ["A single product has to lose its energy in collisions, so at a reactor's low pressure the rate can be far lower, or the product may fall apart in another way.", "Some of these results are doubtful; see the notes after them."], "notes_on_the_results": {"doubts": ["The product's values are for its lowest isomer, whose new ligands are 138° apart. The path may end in a higher isomer that has them side by side, and no way between the two was sought."]}, "run_times": ["search over shapes, conformers and spins, with the learned potential OrbMol-v2, 3 runs (2 to 17 atoms): 7 to 141 s each on 4 vCPUs (AMD EPYC, Intel Xeon).", "ωB97X-D3(BJ) relaxations and vibrations, and single points in four functionals, in PySCF (15 atoms): 5,274 s on 8 vCPUs (AMD EPYC).", "ωB97X-D3(BJ) relaxations and vibrations, and single points in four functionals, in PySCF (2 atoms): 11 s on 4 vCPUs (AMD EPYC).", "ωB97X-D3(BJ) relaxations and vibrations, and single points in four functionals, in PySCF (17 atoms): 5,607 s on 16 vCPUs (AMD EPYC).", "search for a reaction's path, with the learned potential OrbMol-v2 (17 atoms): 300 s on 16 vCPUs (Intel Xeon).", "ωB97X-D3(BJ) single points along a path, in PySCF (17 atoms): 995 s on 16 vCPUs (AMD EPYC).", "ωB97X-D3(BJ) relaxation of a complex, its vibrations, and single points in four functionals, in PySCF (17 atoms): 1,786 s on 16 vCPUs (AMD EPYC).", "ωB97X-V relaxations and vibrations, and single points in four functionals, in PySCF (15 atoms): 2,384 s on 32 vCPUs (AMD EPYC)."]}